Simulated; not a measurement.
{"property": "segregation of a dopant, solute or vacancy to a planar fault", "host": "Al", "host_structure": "fcc", "fault": "top of the slip by 1/6[1 1 -2] on (1 1 1)", "guest": "Se on a site of Al", "series": ["Guests on sites of Al at the top of the slip by 1/6[1 1 -2] on (1 1 1) in fcc Al"], "definition": "A segregation energy is that of the cell with the guest at a site, less that with it at the reference, 10.4 Å from the fault's middle. A negative one means that the fault binds the guest. The crystal has slipped by 0.62 of the vector, where its energy is highest, so a negative one lowers the barrier to slip.", "method": "r²SCAN, with plane waves and PAW, in a fixed periodic cell of 120 sites, in which the faults lie 23 Å apart and the guest 9.8 Å from its images. The learned potential PET-MAD, which knows no charge, relaxed 15 starts, with the guest or its neighbours pushed off each site. r²SCAN relaxed every atom, from each ideal site, keeping each start's symmetry, with each atomic plane's centre held sideways. The plane waves faded out smoothly about a cutoff of 450 eV, with Gaussian smearing of 0.2 eV, and energies are taken to zero width. It was relaxed on 4×4×2 k-points, and its energy is on 10×10×3. The DFT code's search for lower electronic states ran on each final structure, on the coarser mesh, and included magnetic ones. PBEsol and RPBE repeated the main sites as single points on r²SCAN's structures, at 300 and 300 eV. The structures were scaled by 1.005 for PBEsol and 1.018 for RPBE, which brings the pure host to that functional's own volume. There is no spin–orbit coupling, and no vibration or temperature. Neighbours are listed out to 3.45 Å, or to 1.22 times the nearest one's distance if that is more.", "known_errors": "These segregation energies haven't been checked against measurements. Wider or longer cells, or denser k-meshes, moved the energies of ten substitutional solutes in nonmagnetic elemental metals by 0.005 eV (5%) on average, and at most by 0.02. Larger cells weren't tried in compounds. A search with three times the starts and no symmetry changed one of 13 cases drawn at random, none of them an interstitial, by over 0.01 eV. That was Ni in TiN, by 0.06, which can leave its site in several directions. A metal's expansion is an estimate, corrected by the finer mesh's stress and a guessed stiffness, and can differ by 0.05 Å from its relaxed structure's.", "segregation_energy_on_the_site_nearest_the_fault's_middle_eV": {"r2SCAN": -0.228, "PBEsol": -0.178, "RPBE": -0.192}, "agreement": "The methods agree on the sign. They span 0.05, or 25% of their mean size.", "sites": [{"height_ang": -1.19, "segregation_energy_eV": {"r2SCAN": -0.228, "PBEsol": -0.178, "RPBE": -0.192}, "r2SCAN": {"without_the_guest": {"neighbours_ang": "2 Al at 2.783, 6 Al at 2.825, 3 Al at 2.832, 1 Al at 3.283"}, "neighbours_ang": "1 Al at 2.640, 1 Al at 2.662, 1 Al at 2.740, 1 Al at 2.745, 1 Al at 2.858, 1 Al at 2.896, 1 Al at 2.930, 1 Al at 2.963, 1 Al at 2.975, 1 Al at 3.113, 1 Al at 3.153, 1 Al at 3.430", "move_off_the_site_ang": 0.29, "segregation_on_the_coarser_mesh_eV": -0.158}}, {"height_ang": -3.51, "segregation_energy_eV": {"r2SCAN": -0.038, "PBEsol": -0.025, "RPBE": -0.031}, "r2SCAN": {"without_the_guest": {"neighbours_ang": "9 Al at 2.824, 3 Al at 2.832"}, "neighbours_ang": "1 Al at 2.706, 2 Al at 2.753, 2 Al at 2.826, 2 Al at 2.876, 2 Al at 2.932, 2 Al at 3.030, 1 Al at 3.080", "move_off_the_site_ang": 0.22, "segregation_on_the_coarser_mesh_eV": -0.001}}, {"height_ang": -5.82, "segregation_energy_eV": {"r2SCAN": -0.025}, "r2SCAN": {"without_the_guest": {"neighbours_ang": "12 Al at 2.825"}, "neighbours_ang": "3 Al at 2.793, 5 Al at 2.870, 1 Al at 2.873, 3 Al at 2.978", "move_off_the_site_ang": 0.13, "segregation_on_the_coarser_mesh_eV": -0.009}}, {"height_ang": -8.12, "segregation_energy_eV": {"r2SCAN": 0.001}, "r2SCAN": {"without_the_guest": {"neighbours_ang": "12 Al at 2.826"}, "neighbours_ang": "2 Al at 2.830, 1 Al at 2.833, 4 Al at 2.866, 2 Al at 2.872, 3 Al at 2.930", "move_off_the_site_ang": 0.07, "segregation_on_the_coarser_mesh_eV": 0.006}}, {"height_ang": -10.43, "role": "the reference", "stands_at_eV": 0.0, "r2SCAN": {"without_the_guest": {"neighbours_ang": "12 Al at 2.826"}, "neighbours_ang": "2 Al at 2.846, 1 Al at 2.852, 4 Al at 2.869, 4 Al at 2.888, 1 Al at 2.907", "move_off_the_site_ang": 0.03}}], "change_in_the_fault's_energy_for_each_percent_of_those_sites_mJ_per_m2": {"about": "It's an estimate for dilute guests spread at random, with no segregation. One part sums the energies on the 6 atomic planes of Al nearest the fault, and is uncertain by about 0.7, from the reference alone. The other is from the fault's own stress, as each per cent changes the lattice by +0.121%, taken as alike along all axes.", "r2SCAN": -13.6, "its_parts": {"from_the_sites": -13.5, "from_the_lattice": -0.1}}, "relaxation_volume_at_the_reference_from_the_cell's_pressure_r2SCAN_ang3": 5.8, "clean_fault_r2SCAN": {"energy_mJ_per_m2": 218, "expansion_along_the_normal_ang": 0.09, "volume_for_each_site_ang3": 16.02}, "perfect_crystal_r2SCAN": {"space_group": "Fm-3m (225)", "unstrained_cell_to_which_the_indices_refer": {"a_ang": 3.995, "b_ang": 3.995, "c_ang": 3.995, "alpha": 90.0, "beta": 90.0, "gamma": 90.0}, "bulk_modulus_at_fixed_shape_and_sites_GPa": 92}, "structures_r2SCAN": {"about": "The atoms are those nearest the guest, in Å from it, with z along the fault's normal.", "cell_ang": [[8.475, -4.893, 0.0], [0.0, 9.786, 0.0], [-0.537, 1.321, 23.177]], "at_a_height_of_-1.19_ang": ["Se 0.000 0.000 0.000", "Al 1.190 -2.357 0.024", "Al 2.654 0.203 0.023", "Al 0.637 -0.973 2.480", "Al 1.205 -0.670 -2.374", "Al -1.732 -2.273 0.011", "Al 1.128 2.667 0.021", "Al -0.777 1.484 2.404", "Al -1.681 -0.662 -2.348", "Al -0.242 1.829 -2.334", "Al -3.108 0.179 0.017", "Al -1.693 2.660 0.016", "Al -2.218 -0.978 2.427", "Al 2.061 1.500 2.424", "Al -0.242 -3.075 -2.300", "Al 2.559 1.787 -2.298", "Al -3.040 1.785 -2.286", "Al -0.767 -3.381 2.394", "Al 3.447 -0.962 2.408", "Al 3.965 -2.256 0.017", "Al -3.591 1.492 2.391", "Al 2.603 -3.099 -2.302", "Al 2.055 -3.412 2.423", "Al 0.631 3.946 2.409", "Al 4.008 -0.660 -2.305", "Al -0.274 -4.695 0.016", "Al -0.779 -0.141 4.737", "Al -0.243 -1.463 -4.632", "Al 1.168 0.984 -4.633", "Al -3.092 -3.105 -2.307"], "at_the_reference": ["Se 0.000 0.000 0.000", "Al 1.409 2.473 -0.023", "Al 2.847 -0.015 -0.022", "Al 1.419 0.818 2.335", "Al 1.409 -2.498 -0.019", "Al -1.462 0.817 2.330", "Al -1.459 2.470 -0.022", "Al -0.022 -1.674 2.331", "Al 1.416 -0.840 -2.373", "Al -1.457 -2.493 -0.020", "Al -2.889 -0.015 -0.021", "Al -0.021 1.647 -2.374", "Al -1.458 -0.840 -2.370", "Al 2.781 -1.632 2.279", "Al -0.022 3.225 2.279", "Al 2.780 1.605 -2.323", "Al -2.822 -1.629 2.278", "Al -0.021 -3.248 -2.321", "Al -2.823 1.606 -2.322", "Al 4.212 2.432 -0.021", "Al 4.213 -2.460 -0.022", "Al 2.821 3.257 2.289", "Al -0.024 4.879 -0.022", "Al -0.022 1.617 4.613", "Al 1.388 -0.827 4.614", "Al -1.433 -0.827 4.613", "Al 1.388 -4.108 2.290", "Al 4.232 -0.840 -2.334", "Al -2.864 3.258 2.289", "Al -1.431 4.083 -2.336"]}, "run_times": ["r²SCAN relaxation of the perfect crystal, in the DFT code (1 atoms): 9 s on 8 vCPUs (AMD EPYC).", "r²SCAN single points of the perfect crystal, in the DFT code (10 atoms): 59 s on 8 vCPUs (AMD EPYC).", "r²SCAN relaxations and single points along a slip, in the DFT code, 2 runs (10 atoms): 62 to 598 s each on 16 vCPUs (AMD EPYC).", "a search of a guest's sites and forms on the learned potential PET-MAD (120 atoms): 46 s on 16 vCPUs (Intel Xeon).", "r²SCAN runs of the wide cell without a guest, in the DFT code, 2 runs (120 atoms): 200 to 240 s each on 16 vCPUs (AMD EPYC, Intel Xeon 6975P-C).", "r²SCAN relaxation and single point of a guest at one site, in the DFT code, 5 runs (120 atoms): 39 to 54 s each on one H100.", "PBEsol search for the perfect crystal's volume, in the DFT code (1 atoms): 4 s on 8 vCPUs (AMD EPYC).", "PBEsol single points on r²SCAN's structures, in the DFT code, 3 runs (120 atoms): 401 to 725 s each on 16 vCPUs (AMD EPYC 9755, Intel Xeon 6975P-C).", "RPBE search for the perfect crystal's volume, in the DFT code (1 atoms): 5 s on 8 vCPUs (AMD EPYC).", "RPBE single points on r²SCAN's structures, in the DFT code, 3 runs (120 atoms): 449 to 665 s each on 16 vCPUs (AMD EPYC 9755, Intel Xeon 6975P-C)."]}